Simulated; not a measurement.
{"series": "Adsorption of trimethylsilyl compounds, Me3SiX, on fluorinated α-Al₂O₃(0001), with 15.3 bridging F per nm²", "what_changes": "the group X", "about": "These values are gathered from the members' own records, and the series may have further members that aren't given here. A pair of members is compared in the methods that have both. The methods disagree on it if two put it in opposite orders, each by more than any stated margin, and it's otherwise too close to tell if one is within that margin. Signs are counted likewise. A percentage is null where the mean size is within the margin. Agreement between methods doesn't show that they're right.", "quantities": [{"quantity": "adsorption energy, in eV", "methods_and_checks": ["Plane-wave PAW DFT, with one adsorbate in a periodic slab's cell. A learned potential proposed the poses, r²SCAN+rVV10 relaxed the best, and the other functionals took its lowest structure, which they relaxed again on metals and left as it was elsewhere, so another form may be lower in them. Each value is for the lowest structure found in which the adsorbate stays whole, counted from the clean slab and the free adsorbate, and is negative for binding. A member that reacted in every start, or in effect in its lowest structure, is missing. Reactions weren't searched for and no barrier was calculated, so a member with no remark on a lower product may be only metastable too. Members can also differ in their cell, as each one's coverage shows, and unlike surfaces in their slab's thickness and in how fully they're ended."], "members": [{"member": "SiHMe3", "note": "0.7 per nm²; no bond to the surface; its class is unchecked against measurements", "r²SCAN+rVV10": -0.27, "rev-vdW-DF2": -0.25, "RPBE-D3": -0.3, "HSE06-D3": -0.37, "ωB97M-V": -0.31}, {"member": "SiMe4", "note": "0.7 per nm²; no bond to the surface; its class is unchecked against measurements", "r²SCAN+rVV10": -0.28, "rev-vdW-DF2": -0.25, "RPBE-D3": -0.33, "HSE06-D3": -0.39, "ωB97M-V": -0.31}, {"member": "SiMe3F", "note": "0.7 per nm²; no bond to the surface; its class is unchecked against measurements", "r²SCAN+rVV10": -0.33, "rev-vdW-DF2": -0.27, "RPBE-D3": -0.31, "HSE06-D3": -0.39, "ωB97M-V": -0.35}, {"member": "SiMe3Cl", "note": "0.7 per nm²; no bond to the surface; its class is unchecked against measurements", "r²SCAN+rVV10": -0.32, "rev-vdW-DF2": -0.29, "RPBE-D3": -0.34, "HSE06-D3": -0.43, "ωB97M-V": -0.36}, {"member": "SiMe3(OH)", "note": "0.7 per nm²; no bond to the surface; its class is unchecked against measurements", "r²SCAN+rVV10": -0.37, "rev-vdW-DF2": -0.31, "RPBE-D3": -0.35, "HSE06-D3": -0.44, "ωB97M-V": -0.39}, {"member": "SiMe3(OMe)", "note": "0.7 per nm²; no bond to the surface; its class is unchecked against measurements", "r²SCAN+rVV10": -0.42, "rev-vdW-DF2": -0.36, "RPBE-D3": -0.42, "HSE06-D3": -0.5, "ωB97M-V": -0.45}, {"member": "SiMe3(NMe2)", "note": "0.7 per nm²; no bond to the surface; its class is unchecked against measurements", "r²SCAN+rVV10": -0.49, "rev-vdW-DF2": -0.42, "RPBE-D3": -0.49, "HSE06-D3": -0.58, "ωB97M-V": -0.54}, {"member": "SiMe3(NHSiMe3)", "note": "0.7 per nm²; no bond to the surface; its class is unchecked against measurements", "r²SCAN+rVV10": -0.46, "rev-vdW-DF2": -0.41, "RPBE-D3": -0.51, "HSE06-D3": -0.63, "ωB97M-V": -0.51}], "agreement": {"margin": 0.05, "all methods": {"on_each_member's_sign": {"agree": 8, "disagree": 0}, "on_each_pair's_order": {"agree": 15, "disagree": 0, "too_close_to_tell": 13}}, "rev-vdW-DF2 against r²SCAN+rVV10": {"on_each_member's_sign": {"agree": 8, "disagree": 0}, "on_each_pair's_order": {"agree": 17, "disagree": 0, "too_close_to_tell": 11}, "mean_difference": 0.0475, "mean_absolute_difference_as_percent_of_the_mean_size": 12.9, "mean_absolute_difference_in_changes_between_members_as_percent_of_their_mean_size": 21.6}, "RPBE-D3 against r²SCAN+rVV10": {"on_each_member's_sign": {"agree": 8, "disagree": 0}, "on_each_pair's_order": {"agree": 15, "disagree": 0, "too_close_to_tell": 13}, "mean_difference": -0.0137, "mean_absolute_difference_as_percent_of_the_mean_size": 6.5, "mean_absolute_difference_in_changes_between_members_as_percent_of_their_mean_size": 34.2}, "HSE06-D3 against r²SCAN+rVV10": {"on_each_member's_sign": {"agree": 8, "disagree": 0}, "on_each_pair's_order": {"agree": 16, "disagree": 0, "too_close_to_tell": 12}, "mean_difference": -0.0987, "mean_absolute_difference_as_percent_of_the_mean_size": 26.9, "mean_absolute_difference_in_changes_between_members_as_percent_of_their_mean_size": 38.5}, "ωB97M-V against r²SCAN+rVV10": {"on_each_member's_sign": {"agree": 8, "disagree": 0}, "on_each_pair's_order": {"agree": 17, "disagree": 0, "too_close_to_tell": 11}, "mean_difference": -0.035, "mean_absolute_difference_as_percent_of_the_mean_size": 9.5, "mean_absolute_difference_in_changes_between_members_as_percent_of_their_mean_size": 14.4}}}]}